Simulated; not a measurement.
{"material": "Pa-3 MgSe₂(100) on R-3m RbNdSe₂(10-14)", "family": "junctions of semiconductors and insulators", "design": {"substrate": "RbNdSe2", "film": "MgSe2", "fit": 1}, "method": "One abrupt interface between two stoichiometric slabs in vacuum, at 0 K, with the film strained to the substrate. Indices are on the axes of each space group's standard setting. Each crystal was relaxed beforehand in r²SCAN+rVV10 in VASP. The learned potential PET-MAD ranked its faces and endings, and with D3 chose the arrangement, and but for magnetic metals and some other magnets set the film's thinning and inner displacements and each slab's far face, which DFT holds as they are. r²SCAN+rVV10 in our DFT code (PAW, 480 eV, dipole correction) relaxed up to 6 Å on each side of the interface, and the same atoms of each slab alone, for up to three pairs of endings. The values are those of the pair with the highest work of separation less the cost of its two cuts, which is the potential's less what the bare slabs gain in DFT. Band edges are those of the unstrained bulk crystals in HSE06, plus any spin–orbit shift from r²SCAN in VASP, lined up by the atoms' potentials in each slab's middle, and followed to the interface along any field there.", "check_against_measurements": {"summary": "The valence offsets were compared with published measurements on 103 pairs, whatever face was measured, and the conduction offsets on 40, many of them derived from measured gaps. They were 0.91 and 0.93 eV off (root mean square). Half of the valence offsets were within 0.38 eV, but 19 missed by over 1 eV, and the worst by 3.9 eV. Sorted afterwards, those with a face that is said to be made neutral by a partly filled plane, or with a warning of a field, did no better than predicting no change, and those with a gap of over 6 eV were about 1.2 eV off. The work and the dipole are unchecked. About a fifth of the library was added after this comparison: most of its magnets, ordered alloys and semimetals, every crystal of over 24 atoms, and those with Pr, Nd or a noble gas.", "properties": {"valence offset": {"bar": "missed, with a mean error in a change of 0.92 eV, against a bar of 0.35 and 1.76 for predicting no change", "least_change_taken_as_resolved": "0.95 eV"}, "conduction offset": {"bar": "missed, with a mean error in a change of 0.70 eV, against a bar of 0.35 and 1.42 for predicting no change", "least_change_taken_as_resolved": "0.95 eV"}}}, "warnings": ["The 4f electrons of Nd are held in the core, as for a trivalent atom, by pslibrary's PAW files with an added f projector that was set by agreement with VASP.", "In real RbNdSe₂, 4f levels can lie inside this gap, which may then be narrower, and neither code has them.", "Nothing tests how far the two crystals would react in time, or whether this interface could be grown. Other faces, endings or oxygen contents can give very different values."], "substrate": {"formula": "RbNdSe2", "space_group": "R-3m", "lattice_lengths_A": [4.344, 4.344, 23.773], "face": "(10-14)", "cells_in_the_ending": 1, "outer_planes_before_relaxing": "RbNdSe, Se at 0.4 Å", "on_the_relaxed_bare_face": "each element's outermost atom lies at a depth of 0.0 Å for Rb, 0.0 Å for Se and 0.4 Å for Nd", "hse06_gap_eV": 2.51, "r2scan_rvv10_gap_without_spin_orbit_coupling_eV": 2.18, "spin_orbit_coupling_included": true, "bare_ionisation_energy_eV": 4.92, "bare_electron_affinity_eV": 2.41}, "film": {"formula": "MgSe2", "space_group": "Pa-3", "lattice_lengths_A": [6.441, 6.441, 6.441], "face": "(100)", "cells_in_the_ending": 1, "outer_planes_before_relaxing": "Se₂, Mg₂ at 0.7 Å, Se₂ at 1.4 Å", "on_the_relaxed_bare_face": "each element's outermost atom lies at a depth of 0.0 Å for Se and 1.0 Å for Mg", "note": "The lattice lengths are the unstrained crystal's, and the bare levels the strained film's.", "hse06_gap_eV": 2.67, "r2scan_rvv10_gap_without_spin_orbit_coupling_eV": 2.09, "spin_orbit_coupling_included": true, "bare_ionisation_energy_eV": 5.95, "bare_electron_affinity_eV": 3.29}, "fit": "2 cells of MgSe₂(100) on 2 of RbNdSe₂(10-14), with [01-1] along [1-210], in 81.5 Å² and 120 atoms; the film is strained by +3.0% and −4.6% in the plane and +0.6% along its normal", "values": {"valence_offset_eV": 0.2, "conduction_offset_eV": 0.35, "work_of_separation_J_per_m2": 0.61, "shortest_distance_across_A": 2.8, "interface_dipole_eV": 1.23, "alignment": "staggered (type II), with the lower conduction edge in RbNdSe₂ and the higher valence edge in MgSe₂"}, "standard_errors": {}, "definitions": {"valence_offset_eV": "The film's valence edge less the substrate's.", "conduction_offset_eV": "The film's conduction edge less the substrate's.", "work_of_separation_J_per_m2": "The energy to part the interface into two relaxed slabs, with the film still strained.", "shortest_distance_across_A": "The shortest distance between an atom of the substrate and one of the film.", "interface_dipole_eV": "How far joining raises the film's levels against the substrate's, from where a common vacuum level puts them."}, "search": ["the learned potential PET-MAD, with D3's dispersion, relaxed 32 placings, and has a work of separation of 0.62 J/m² for this one", "RbNdSe₂ ends, before relaxing and in one cell of its face, in RbNdSe, Se at 0.4 Å", "MgSe₂ ends, before relaxing and in one cell of its face, in Se₂, Mg₂ at 0.7 Å, Se₂ at 1.4 Å", "the potential has no spin, and was given La in place of Nd"], "other_endings": [], "bonding": "shortest distance across 2.80 Å (Mg–Se, the film's atom first); contacts within 1.17 times their covalent radii and 0.7 Å of both atoms' shortest: Mg–Se 2.5 per nm² at 2.80–2.86 Å, Se–Nd 2.5 per nm² at 3.04–3.05 Å, Se–Rb 2.5 per nm² at 3.18–3.25 Å", "structure": {"cell_A": [[8.688, 0.0, 0.0], [0.0, 9.378, 0.0], [0.0, 0.0, 50.4]], "symbols": "Se Rb Nd Se Se Rb Nd Se Se Rb Nd Se Se Rb Nd Se Se Rb Nd Se Se Rb Nd Se Se Rb Nd Se Se Rb Nd Se Se Rb Nd Se Se Rb Nd Se Se Rb Nd Se Se Rb Nd Se Se Se Mg Mg Se Se Se Se Mg Mg Se Se Se Se Mg Mg Se Se Se Se Mg Mg Se Se Se Se Mg Mg Se Se Se Se Mg Mg Se Se Se Se Mg Mg Se Se Se Se Mg Mg Se Se Se Se Mg Mg Se Se Se Se Mg Mg Se Se Se Se Mg Mg Se Se Se Se Mg Mg Se Se", "substrate_atoms": 48, "positions_from_the_learned_potential_A": [[4.35, 1.82, 6.77], [2.18, 8.51, 6.81], [2.17, 3.74, 7.15], [4.34, 5.84, 7.16], [2.17, 3.88, 10.07], [4.35, 1.23, 10.17], [4.34, 5.98, 10.16], [2.17, 8.02, 10.35], [4.34, 6.0, 13.22], [2.17, 3.34, 13.41], [2.17, 8.03, 13.41], [4.34, 0.69, 13.61], [2.17, 8.01, 16.39], [4.34, 5.35, 16.59], [4.34, 0.67, 16.59], [2.17, 2.7, 16.79], [4.34, 0.68, 19.59], [2.17, 7.44, 19.92], [2.17, 2.75, 19.84], [4.34, 4.83, 20.02], [2.18, 2.74, 22.81], [8.65, 0.08, 22.99], [8.68, 4.79, 23.04], [2.15, 6.73, 23.59], [0.0, 1.82, 6.77], [6.52, 8.51, 6.81], [6.52, 3.74, 7.15], [8.69, 5.84, 7.16], [6.52, 3.88, 10.07], [0.0, 1.23, 10.17], [8.69, 5.98, 10.16], [6.51, 8.02, 10.35], [8.69, 6.0, 13.22], [6.52, 3.34, 13.41], [6.52, 8.03, 13.41], [8.69, 0.69, 13.61], [6.52, 8.01, 16.39], [8.69, 5.35, 16.59], [8.69, 0.67, 16.59], [6.52, 2.7, 16.79], [0.0, 0.68, 19.61], [6.53, 7.44, 19.91], [6.52, 2.75, 19.83], [8.69, 4.82, 20.02], [6.5, 2.72, 22.79], [4.34, 0.13, 22.88], [4.34, 4.79, 23.05], [6.54, 6.83, 23.49], [1.97, 6.05, 43.63], [7.27, 7.04, 43.49], [4.15, 0.12, 42.66], [8.3, 9.35, 42.58], [1.94, 8.01, 42.23], [5.29, 7.07, 42.18], [3.03, 4.76, 40.13], [8.38, 5.73, 40.23], [1.84, 2.4, 39.58], [1.87, 7.15, 39.6], [0.68, 0.07, 38.87], [4.04, 8.49, 38.83], [1.87, 6.15, 37.02], [7.19, 7.1, 36.98], [4.05, 0.07, 36.3], [8.39, 0.07, 36.3], [1.87, 8.06, 35.59], [5.24, 7.11, 35.63], [3.07, 4.77, 33.73], [8.39, 5.72, 33.77], [1.87, 2.42, 33.07], [1.87, 7.11, 33.06], [0.68, 0.07, 32.39], [4.04, 8.49, 32.35], [1.89, 6.17, 30.55], [7.17, 7.1, 30.5], [4.01, 0.01, 29.82], [8.38, 0.02, 29.83], [1.84, 8.01, 29.02], [5.28, 7.09, 29.07], [3.07, 4.73, 27.28], [8.44, 5.72, 27.19], [1.87, 2.38, 26.95], [1.95, 7.05, 26.37], [0.87, 0.1, 26.11], [4.08, 8.53, 25.9], [6.31, 1.36, 43.63], [2.93, 2.35, 43.49], [8.5, 4.81, 42.66], [3.96, 4.66, 42.58], [6.28, 3.32, 42.23], [0.94, 2.38, 42.18], [7.37, 0.08, 40.13], [4.04, 1.04, 40.23], [6.18, 7.09, 39.58], [6.22, 2.46, 39.6], [5.02, 4.76, 38.87], [8.39, 3.8, 38.83], [6.22, 1.46, 37.02], [2.85, 2.41, 36.98], [8.39, 4.76, 36.3], [4.04, 4.76, 36.3], [6.22, 3.38, 35.59], [0.9, 2.42, 35.63], [7.41, 0.08, 33.73], [4.04, 1.03, 33.77], [6.21, 7.11, 33.07], [6.21, 2.42, 33.06], [5.02, 4.76, 32.39], [8.39, 3.8, 32.35], [6.21, 1.43, 30.58], [2.88, 2.4, 30.54], [8.4, 4.83, 29.86], [4.05, 4.8, 29.86], [6.23, 3.39, 29.21], [0.85, 2.44, 29.32], [7.44, 0.04, 27.18], [4.14, 1.04, 27.34], [6.24, 7.07, 26.32], [6.32, 2.41, 26.81], [5.07, 4.61, 26.02], [8.47, 3.69, 25.91]], "relaxed_positions_A": [[4.35, 1.82, 6.77], [2.18, 8.51, 6.81], [2.17, 3.74, 7.15], [4.34, 5.84, 7.16], [2.17, 3.88, 10.07], [4.35, 1.23, 10.17], [4.34, 5.98, 10.16], [2.17, 8.02, 10.35], [4.34, 6.0, 13.22], [2.17, 3.34, 13.41], [2.17, 8.03, 13.41], [4.34, 0.69, 13.61], [2.17, 8.01, 16.39], [4.34, 5.35, 16.59], [4.34, 0.67, 16.59], [2.17, 2.7, 16.79], [4.34, 0.69, 19.55], [2.16, 7.43, 19.87], [2.17, 2.72, 19.79], [4.34, 4.78, 19.99], [2.18, 2.71, 22.76], [8.63, 0.05, 22.96], [8.67, 4.72, 22.94], [2.15, 6.63, 23.53], [0.0, 1.82, 6.77], [6.52, 8.51, 6.81], [6.52, 3.74, 7.15], [8.69, 5.84, 7.16], [6.52, 3.88, 10.07], [0.0, 1.23, 10.17], [8.69, 5.98, 10.16], [6.51, 8.02, 10.35], [8.69, 6.0, 13.22], [6.52, 3.34, 13.41], [6.52, 8.03, 13.41], [8.69, 0.69, 13.61], [6.52, 8.01, 16.39], [8.69, 5.35, 16.59], [8.69, 0.67, 16.59], [6.52, 2.7, 16.79], [0.0, 0.69, 19.58], [6.52, 7.43, 19.86], [6.51, 2.72, 19.78], [8.68, 4.77, 19.99], [6.49, 2.69, 22.74], [4.33, 0.09, 22.84], [4.33, 4.73, 22.95], [6.55, 6.73, 23.42], [1.97, 6.04, 43.6], [7.28, 7.02, 43.46], [4.16, 0.11, 42.63], [8.31, 9.34, 42.54], [1.94, 7.99, 42.2], [5.29, 7.05, 42.15], [3.03, 4.75, 40.1], [8.38, 5.72, 40.19], [1.84, 2.39, 39.54], [1.88, 7.13, 39.57], [0.68, 0.05, 38.84], [4.05, 8.48, 38.8], [1.88, 6.14, 36.98], [7.19, 7.09, 36.95], [4.05, 0.06, 36.27], [8.39, 0.06, 36.27], [1.88, 8.05, 35.56], [5.24, 7.09, 35.6], [3.07, 4.75, 33.7], [8.39, 5.7, 33.74], [1.87, 2.4, 33.04], [1.87, 7.09, 33.03], [0.68, 0.05, 32.36], [4.05, 8.48, 32.32], [1.89, 6.16, 30.5], [7.17, 7.09, 30.45], [4.03, 0.0, 29.76], [8.38, 0.01, 29.77], [1.84, 7.99, 28.97], [5.28, 7.08, 29.02], [3.08, 4.71, 27.21], [8.43, 5.69, 27.13], [1.88, 2.36, 26.86], [1.95, 7.0, 26.3], [0.9, 0.06, 26.06], [4.09, 8.49, 25.85], [6.31, 1.35, 43.6], [2.93, 2.33, 43.46], [8.5, 4.8, 42.63], [3.96, 4.65, 42.54], [6.28, 3.3, 42.2], [0.94, 2.36, 42.15], [7.37, 0.06, 40.1], [4.04, 1.03, 40.19], [6.18, 7.08, 39.54], [6.22, 2.44, 39.57], [5.02, 4.74, 38.84], [8.39, 3.79, 38.8], [6.22, 1.45, 36.98], [2.85, 2.4, 36.95], [8.39, 4.75, 36.27], [4.05, 4.75, 36.27], [6.22, 3.36, 35.56], [0.9, 2.41, 35.6], [7.42, 0.06, 33.7], [4.05, 1.01, 33.74], [6.22, 7.09, 33.04], [6.22, 2.4, 33.03], [5.02, 4.74, 32.36], [8.39, 3.79, 32.32], [6.22, 1.43, 30.52], [2.88, 2.38, 30.49], [8.41, 4.81, 29.8], [4.05, 4.78, 29.81], [6.24, 3.37, 29.14], [0.86, 2.42, 29.26], [7.44, 0.03, 27.08], [4.14, 1.02, 27.27], [6.26, 7.03, 26.25], [6.33, 2.41, 26.71], [5.05, 4.59, 25.9], [8.48, 3.69, 25.81]], "largest_force_eV_per_A": 0.04}, "run_times": ["structure search with the learned potential PET-MAD and D3 (120 atoms): 243 s on 16 vCPUs (AMD EPYC).", "r²SCAN+rVV10 potentials and edges of a bulk crystal in our DFT code, 2 runs (4 to 12 atoms): 5 to 12 s each on 16 vCPUs (AMD EPYC, Intel Xeon).", "HSE06 band edges of a bulk crystal in our DFT code (4 atoms): 32 s on 16 vCPUs (AMD EPYC).", "HSE06 band edges of a bulk crystal in our DFT code (12 atoms): 14 s on 16 vCPUs (AMD EPYC).", "r²SCAN+rVV10 relaxation of a slab in our DFT code, 3 runs (48 to 120 atoms): 119 to 527 s each on 16 vCPUs (Intel Xeon).", "r²SCAN+rVV10 single point of a slab in our DFT code, 3 runs (48 to 120 atoms): 63 to 258 s each on 16 vCPUs (Intel Xeon)."]}